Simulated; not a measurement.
{"series": "Local modes of C_B–v_B in bulk hexagonal BN, by charge", "what_changes": "the charge", "about": "These values are gathered from the members' own records, and the series may have further members that aren't given here. A pair of members is compared in the methods that have both. The methods disagree on it if two put it in opposite orders, each by more than any stated margin, and it's otherwise too close to tell if one is within that margin. Signs are counted likewise. A percentage is null where the mean size is within the margin. Agreement between methods doesn't show that they're right.", "quantities": [{"quantity": "the harmonic wavenumber of the highest local vibrational mode of the defect's light atoms and their neighbours, in cm⁻¹", "methods_and_checks": ["Plane-wave PAW DFT in VASP, by finite displacements, in cells of 64 to 224 sites. Each method relaxes the defect itself, on one fixed lattice. A mode counts as local only outside the host's phonon bands, so a defect with none may still vibrate faster than one whose mode lies in a gap between them. Another method's value is for the mode that is highest in r²SCAN, though it may not be that method's own highest. It's r²SCAN's value times their ratio, which may be from a smaller cell or fewer k-points. A small v is a vacancy. For modes of heavier atoms, r²SCAN passed a check against 45 measured lines in semiconductors, with none in an oxide. It found no mode for one. Its harmonic values of the rest were 2.0% off on average and 9% at worst, and its changes between defects in one host were 8% off, with the right sign in 269 of the 270 that were over 3%. HSE06 was about 2% off, and PBEsol and RPBE 3 to 4% too low."], "members": [{"member": "-2", "note": "In r²SCAN it lies 6% above the host's phonon bands. The light atom with the largest share is C (45%), which is nearest to N at 1.28 Å and N at 1.42 Å.", "r²SCAN": 1639.0, "HSE06": 1668.0, "PBEsol": 1618.0, "RPBE": 1614.0}, {"member": "-1", "note": "In r²SCAN it lies 8% above the host's phonon bands. The light atom with the largest share is C (49%), which is nearest to N at 1.27 Å and N at 1.41 Å.", "r²SCAN": 1662.0, "HSE06": 1691.0, "PBEsol": 1645.0, "RPBE": 1641.0}, {"member": "0", "note": "In r²SCAN it lies 2% above the host's phonon bands, but so near them that the longest longitudinal optical waves, which the cell lacks, may reach it. The light atom with the largest share is C (38%), which is nearest to N at 1.30 Å and N at 1.40 Å.", "r²SCAN": 1568.0, "HSE06": 1599.0, "PBEsol": 1547.0, "RPBE": 1547.0}], "agreement": {"margin": 10.0, "all methods": {"on_each_member's_sign": {"agree": 3, "disagree": 0}, "on_each_pair's_order": {"agree": 3, "disagree": 0}}, "HSE06 against r²SCAN": {"on_each_member's_sign": {"agree": 3, "disagree": 0}, "on_each_pair's_order": {"agree": 3, "disagree": 0}, "mean_difference": 29.7, "mean_absolute_difference_as_percent_of_the_mean_size": 1.8, "mean_absolute_difference_in_changes_between_members_as_percent_of_their_mean_size": 2.1}, "PBEsol against r²SCAN": {"on_each_member's_sign": {"agree": 3, "disagree": 0}, "on_each_pair's_order": {"agree": 3, "disagree": 0}, "mean_difference": -19.7, "mean_absolute_difference_as_percent_of_the_mean_size": 1.2, "mean_absolute_difference_in_changes_between_members_as_percent_of_their_mean_size": 4.3}, "RPBE against r²SCAN": {"on_each_member's_sign": {"agree": 3, "disagree": 0}, "on_each_pair's_order": {"agree": 3, "disagree": 0}, "mean_difference": -22.3, "mean_absolute_difference_as_percent_of_the_mean_size": 1.4, "mean_absolute_difference_in_changes_between_members_as_percent_of_their_mean_size": 4.3}}}]}